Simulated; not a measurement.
{"material": "amorphous Mg₄₃Al₃₀Si₂₇ oxide", "family": "silicate, aluminate and oxynitride glasses", "design": {"Al": 30, "Mg": 43, "Sr": 0, "La": 0, "Y": 0, "Sc": 0, "Ta": 0, "Ti": 0, "nitrogen": 0}, "nominal_atomic_percent": {"Mg": 17.77, "Al": 12.4, "Si": 11.16, "O": 58.68}, "method": "One small cell of this glass, which a learned potential quenched from the melt. r²SCAN in the DFT code relaxed the atoms without spin, in a cell whose volume the potential had set, and HSE06 was run on the result. A gap lies between a cell's highest filled and lowest empty levels at Γ, so tail and defect states count. The formation energy is from the elements' crystals and O₂ and N₂ molecules, with no correction. The quench is many orders of magnitude faster than any real melt's, and the glass has no hydrogen or pores, so a deposited film may be denser or lighter. This composition may crystallise or unmix when it is really melted.", "check_against_measurements": "None of these values has been checked against measurements.", "atoms_in_the_cell": {"Al": 10, "Mg": 14, "O": 47, "Si": 9}, "shows_crystalline_order": false, "formation_energy_ev_per_atom": -2.973, "r2scan_gap_ev": 3.242, "hse06_gap_ev": 4.342, "relaxation": {"converged": true, "steps": 4, "energy_change_ev": -0.057, "largest_force_left_ev_per_angstrom": 0.06}, "structure_from_the_learned_potential": {"cubic_cell_side_angstrom": 9.931, "positions_angstrom": {"Al": [[3.571, 4.512, 1.552], [7.787, 7.288, 7.313], [2.228, 7.527, 4.786], [3.972, 0.517, 5.93], [1.281, 0.494, 0.514], [6.825, 1.472, 1.695], [6.308, 9.443, 7.841], [0.422, 5.763, 7.081], [2.944, 0.206, 3.107], [8.837, 3.204, 6.301]], "Mg": [[4.456, 7.477, 2.581], [9.643, 7.97, 9.356], [9.586, 8.16, 4.931], [9.775, 5.205, 3.955], [4.565, 7.658, 6.523], [8.187, 5.882, 1.26], [1.648, 8.676, 7.471], [8.937, 1.553, 3.449], [5.533, 2.556, 4.612], [9.033, 3.008, 9.647], [9.182, 0.607, 7.713], [6.235, 9.717, 4.124], [5.173, 6.714, 9.365], [3.047, 3.408, 6.593]], "O": [[8.026, 5.907, 3.234], [4.731, 2.058, 6.683], [5.782, 3.574, 8.494], [4.822, 3.385, 1.111], [2.098, 3.936, 2.163], [1.889, 4.81, 7.71], [2.31, 1.63, 6.165], [5.983, 5.54, 4.863], [8.156, 8.899, 7.95], [4.274, 5.536, 2.822], [8.479, 7.827, 1.046], [8.625, 9.247, 3.563], [6.884, 1.673, 3.461], [6.131, 7.531, 7.814], [5.62, 9.519, 6.129], [6.454, 5.412, 0.329], [3.02, 0.322, 1.14], [9.619, 4.698, 5.872], [4.287, 0.849, 4.156], [9.269, 2.582, 7.85], [9.655, 3.369, 3.031], [1.454, 7.124, 8.935], [1.434, 0.841, 3.79], [3.05, 8.917, 6.12], [6.964, 1.183, 7.967], [4.804, 9.796, 8.848], [6.095, 7.818, 3.614], [0.365, 9.71, 6.119], [7.883, 7.241, 5.534], [5.536, 0.378, 1.462], [3.052, 8.446, 3.444], [0.699, 2.17, 0.745], [4.015, 3.841, 4.91], [0.824, 6.913, 3.869], [3.598, 6.457, 5.176], [9.592, 1.997, 5.264], [1.052, 7.204, 6.277], [8.344, 0.625, 1.46], [0.598, 9.246, 1.586], [7.253, 2.849, 0.637], [7.043, 3.076, 6.132], [3.813, 6.607, 7.935], [0.771, 9.815, 8.884], [8.975, 6.301, 8.091], [4.534, 8.016, 0.761], [9.688, 4.584, 0.755], [3.303, 5.433, 0.116]], "Si": [[7.028, 6.644, 4.243], [6.036, 3.851, 0.16], [0.627, 3.544, 1.701], [2.572, 5.98, 8.713], [1.014, 1.067, 5.351], [4.479, 9.611, 0.481], [8.96, 9.1, 1.955], [4.422, 5.303, 4.436], [6.174, 2.448, 7.378]]}}, "structure_relaxed_by_dft": {"cubic_cell_side_angstrom": 9.931, "positions_angstrom": {"Al": [[3.557, 4.512, 1.546], [7.786, 7.291, 7.321], [2.211, 7.514, 4.77], [3.965, 0.521, 5.931], [1.281, 0.491, 0.524], [6.835, 1.477, 1.693], [6.312, 9.451, 7.835], [0.422, 5.776, 7.08], [2.94, 0.204, 3.111], [8.848, 3.204, 6.311]], "Mg": [[4.448, 7.478, 2.571], [9.667, 7.954, 9.372], [9.584, 8.148, 4.912], [9.78, 5.215, 3.95], [4.567, 7.658, 6.51], [8.195, 5.887, 1.273], [1.654, 8.672, 7.459], [8.945, 1.558, 3.435], [5.524, 2.556, 4.626], [9.047, 3.017, 9.655], [9.203, 0.606, 7.724], [6.248, 9.708, 4.125], [5.171, 6.698, 9.356], [3.021, 3.399, 6.579]], "O": [[8.029, 5.906, 3.239], [4.731, 2.065, 6.676], [5.791, 3.579, 8.505], [4.816, 3.386, 1.112], [2.091, 3.936, 2.177], [1.886, 4.817, 7.708], [2.3, 1.62, 6.165], [5.984, 5.518, 4.863], [8.16, 8.903, 7.949], [4.28, 5.534, 2.814], [8.482, 7.835, 1.051], [8.616, 9.251, 3.555], [6.886, 1.682, 3.464], [6.133, 7.545, 7.817], [5.619, 9.529, 6.124], [6.458, 5.41, 0.329], [3.027, 0.325, 1.152], [9.618, 4.704, 5.869], [4.282, 0.863, 4.16], [9.274, 2.583, 7.86], [9.644, 3.375, 3.029], [1.46, 7.122, 8.925], [1.428, 0.834, 3.796], [3.055, 8.924, 6.113], [6.954, 1.189, 7.993], [4.794, 9.802, 8.844], [6.085, 7.805, 3.627], [0.363, 9.704, 6.105], [7.882, 7.232, 5.538], [5.549, 0.374, 1.465], [3.047, 8.445, 3.435], [0.688, 2.17, 0.764], [4.004, 3.839, 4.889], [0.814, 6.912, 3.843], [3.599, 6.463, 5.162], [9.583, 1.985, 5.266], [1.055, 7.203, 6.269], [8.352, 0.634, 1.449], [0.599, 9.255, 1.607], [7.256, 2.861, 0.639], [7.046, 3.061, 6.143], [3.818, 6.602, 7.924], [0.781, 9.812, 8.888], [8.976, 6.304, 8.095], [4.544, 8.013, 0.753], [9.689, 4.581, 0.768], [3.306, 5.427, 0.106]], "Si": [[7.026, 6.636, 4.251], [6.039, 3.853, 0.174], [0.622, 3.542, 1.712], [2.575, 5.983, 8.705], [1.006, 1.062, 5.349], [4.483, 9.607, 0.481], [8.961, 9.109, 1.954], [4.42, 5.304, 4.428], [6.166, 2.447, 7.39]]}}, "run_times": ["a learned potential's quench at 7 K/ps in LAMMPS, 4 melts to a run, 4 runs (399 to 404 atoms): 3,877 to 3,946 s each on 4 vCPUs (AMD EPYC).", "a learned potential's quench of 6 small cells in LAMMPS (80 atoms): 199 s on 4 vCPUs (AMD EPYC).", "r²SCAN relaxation, 6 runs (80 to 82 atoms): 16 to 44 s each on 16 vCPUs (AMD EPYC, Intel Xeon).", "r²SCAN single point, 6 runs (80 to 82 atoms): 5 to 19 s each on 16 vCPUs (AMD EPYC, Intel Xeon).", "HSE06 single point, 6 runs (80 to 82 atoms): 14 to 23 s each on 16 vCPUs (AMD EPYC, Intel Xeon)."]}